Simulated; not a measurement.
{"formula": "Dy2(CO3)3", "space_group": "I2_13", "property": "Bader charges", "method": {"name": "r²SCAN, with Bader's analysis of the density", "program": "our DFT code", "known_error": "In our tests on ten compounds of lanthanides with 4f in the core, our DFT code's charge on the lanthanide was 0.03 to 0.08 e higher than VASP's, and no other element's differed by more."}, "notes": ["A Bader charge is not an oxidation state: in a salt it's usually smaller, and in an alloy it also counts how the atoms share the space.", "Our own script averages the atoms' charges, and gives any maximum of the density on a bond between two like atoms of a non-metal or metalloid to those atoms.", "The remaining notes are on the crystal's structure and ground state.", "Dy is calculated as trivalent, with its 4f electrons held in the core, so their moment and levels are left out. Its PAW file is pslibrary's, regenerated with an added f projector that was set by agreement with VASP.", "The gap in r²SCAN is usually too narrow, but the 4f levels that are left out, above all Pr's and Tb's, can really lie inside a wide gap, and make the real one narrower still."], "structure": {"cell": {"a": 9.097}, "sites": [["Dy", "8a", 0.0281, 0.0281, 0.0281], ["C", "12b", 0.3373, 0, 0.25], ["O", "12b", 0.4784, 0, 0.25], ["O", "24c", -0.0029, 0.1275, 0.2693]], "relaxed_in": "r²SCAN", "starting_structure": "a guess, made by putting other elements into another crystal's structure, and relaxing or resizing it with learned potentials"}, "values": {"mean_charges_e": {"Dy": 2.32, "C": 2.39, "O": -1.31}, "mean_basin_volumes_Å3": {"Dy": 13.4, "C": 3.3, "O": 15.0}}, "ground_state": {"method": "r²SCAN", "program": "our DFT code", "energy_above_hull_meV_per_atom": 0, "magnetic_order_without_4f_moments": "none"}, "notes_on_the_results": {"notes": ["The basins leave out 9% of the cell, where the density is under 0.001 electrons per bohr³."]}, "run_times": {"this_property": ["Our DFT code, r²SCAN single point with Bader charges (28 atoms, 5×5×5 k-mesh): 49 s on 4 vCPUs (Intel Xeon)."]}}